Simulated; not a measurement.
{"formula": "Zr6VIr5", "space_group": "Cmmm", "property": "plasma frequency and Fermi velocity", "method": {"name": "r²SCAN", "program": "The DFT code and BoltzTraP2 26.3.1", "known_error": "In our tests on 28 metals, its plasma frequencies missed the measured ones by 13% in the median and were mostly too high, most of all in the magnets Fe and FeSn, at 1.7 and 2.6 times the measured."}, "notes": ["BoltzTraP2 interpolated the bands from 1575 irreducible k-points. The sums over the Fermi surface are at 300 K, without spin–orbit coupling. The plasma frequency is Drude's, unscreened. All electrons are taken to have one mean free path λ, which isn't calculated. Correlations that make electrons heavier are left out.", "These are the figures of the magnetic order that is given, and can change much with that order."], "caution": "The crystal's structure or ground state is in some doubt; see the notes after the results.", "structure": {"cell": {"a": 4.601, "b": 13.806, "c": 6.702}, "sites": [["Zr", "4k", 0, 0, 0.2489], ["Zr", "8n", 0, 0.3338, 0.2497], ["V", "2b", 0.5, 0, 0], ["Ir", "2c", 0.5, 0, 0.5], ["Ir", "4i", 0, 0.1663, 0], ["Ir", "4j", 0, 0.1686, 0.5]], "relaxed_in": "r²SCAN", "starting_structure": "a guess, made by putting other elements into a known structure and scaling its cell"}, "values": {"plasma_frequency_eV": 3.68, "rms_fermi_velocity_1e5_m_per_s": 4.02, "resistivity_times_mean_free_path_1e-16_ohm_m2": 15.6, "lowest_plasma_frequency_eV": 3.32, "highest_plasma_frequency_eV": 4.18, "resistivity_times_mean_free_path_along_best_axis_1e-16_ohm_m2": 12.5, "resistivity_times_mean_free_path_along_worst_axis_1e-16_ohm_m2": 18.6}, "ground_state": {"method": "r²SCAN", "program": "dft", "energy_above_hull_meV_per_atom": 105, "magnetic_order": "antiferromagnetic"}, "notes_on_the_results": {"notes": ["The plasma frequency is 4.18 eV along c, 3.49 along a and 3.32 along b, with a root mean square of 3.68. On their own k-mesh, these sums have 0.57 states per eV and atom at the Fermi level.", "The resistivity times λ is 12.5 × 10⁻¹⁶ Ω m² along c, 17.2 along a and 18.6 along b, with a harmonic mean of 15.6.", "The remaining notes are on the crystal's structure and ground state.", "DFT often gives a metal weak moments that the real one lacks, so this one's may not be real."]}, "run_times": {"this_property": ["r²SCAN single point with band energies, 20 runs (24 atoms, 216 k-points, spin-polarised): from 44 s (bands at 42 k-points) to 4.0 min (bands at 160 k-points) on 16 vCPUs, summing to 38 min.", "BoltzTraP2, band interpolation and Boltzmann transport, 5 runs (24 atoms, 30 bands): from 5 s (42 irreducible k-points) to 22 s (1,575 irreducible k-points) on 4 vCPUs (Intel Xeon), summing to 45 s.", "Together these used 10 vCPU-hours."]}}